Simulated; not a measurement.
{"material": "Pnma TiSi(210) on I4/mmm Ca₂ZnN₂(001)", "family": "metals on semiconductors and insulators", "design": {"substrate": "Ca2ZnN2", "film": "TiSi", "fit": 1}, "method": "One abrupt interface between two stoichiometric slabs in vacuum, at 0 K, with the film strained to the substrate. Indices are on the axes of each space group's standard setting. Each crystal was relaxed beforehand in r²SCAN+rVV10 in VASP. The learned potential PET-MAD ranked its faces and endings, and with D3 chose the arrangement, and but for magnetic metals and some other magnets set the film's thinning and inner displacements and each slab's far face, which DFT holds as they are. r²SCAN+rVV10 in our DFT code (PAW, 480 eV, dipole correction) relaxed up to 6 Å on each side of the interface, and the same atoms of each slab alone, for up to three pairs of endings. The values are those of the pair with the highest work of separation less the cost of its two cuts, which is the potential's less what the bare slabs gain in DFT. Band edges are those of the unstrained bulk crystals in HSE06, plus any spin–orbit shift from r²SCAN in VASP, lined up by the atoms' potentials in each slab's middle, and followed to the interface along any field there.", "check_against_measurements": {"summary": "The barriers were compared with published measurements on 249 pairs, whatever face was measured and with a pair's two barriers related by its measured gap, and were 0.45 eV off for electrons and 0.53 for holes (root mean square), with the largest misses on wide gaps. Their differences between two substrates under one metal beat predicting none, though for electrons only narrowly without the gaps of over 5 eV, but those between two metals on one substrate didn't: they were 0.44 eV off against 0.38, though 70% of those measured at 0.2 eV or more had the right sign. The works were compared with those of 62 pairs, mostly from liquid drops on ceramics or glass and then raised by 28% (the median by which the solid metals' calculated surface energies exceed their liquids' measured surface tensions), and were 0.76 J/m² too high on average, most of all on nitrides, SiC and diamond, and their differences were worse than predicting none (1.04 against 0.54 J/m²). The dipole is unchecked. Where two metals' barriers were calculated to differ by 0.65 eV or more, the measured difference was typically a third of that, so a ranking of metals is the calculation's, and may not hold in real contacts. The 25 electron barriers that were calculated at 0.6 eV or less, with 1.5 eV or more for holes, were 0.5 eV too low on average. About a fifth of the library was added after this comparison: most of its magnets, ordered alloys and semimetals, every crystal of over 24 atoms, and those with Pr, Nd or a noble gas. Eleven electron barriers with those metals, seven of them Cr's, were then 0.77 eV off, or 0.43 without Cr on BN, which was 2.2 eV too low. Three more were stopped unfinished.", "properties": {"electron barrier": {"bar": "missed, with an error in a change of substrate of 0.63 eV, against a bar of 0.40 and 1.31 for predicting no change", "least_change_taken_as_resolved": "0.65 eV"}, "hole barrier": {"bar": "missed, with an error in a change of substrate of 0.80 eV, against a bar of 0.40 and 1.71 for predicting no change", "least_change_taken_as_resolved": "0.8 eV"}}, "failed": {"a barrier's change between two metals on one substrate": "an error of 0.44 eV, against a bar of 0.40 and 0.38 for predicting no change", "work of separation": "an error in a change of 1.04 J/m², against a bar of 0.45 and 0.54 for predicting no change"}}, "known_limit": "Against measurements of liquid metals on crystals with a gap, this method's works of separation did worse than predicting no change. They are those of ideal, clean faces, and can be many times the measured ones, above all on diamond, SiC and nitrides. Our DFT code often warns that a k-mesh, which is shifted off Γ, lacks the crystal's symmetry. For 107 bulk crystals with that warning, the HSE06 gaps were within 0.1 eV of VASP's. Its effect on the slabs is untested.", "warnings": ["Nothing tests how far the two crystals would react in time, or whether this interface could be grown. Other faces, endings or oxygen contents can give very different values."], "caution": "Some of these results are doubtful; see the notes after them.", "substrate": {"formula": "Ca2ZnN2", "space_group": "I4/mmm", "lattice_lengths_A": [3.563, 3.563, 12.53], "face": "(001)", "cells_in_the_ending": 1, "outer_planes_before_relaxing": "CaN, Zn at 2.0 Å", "on_the_relaxed_bare_face": "each element's outermost atom lies at a depth of 0.0 Å for Ca, 0.2 Å for N and 2.0 Å for Zn", "hse06_gap_eV": 1.6, "r2scan_rvv10_gap_without_spin_orbit_coupling_eV": 0.94, "spin_orbit_coupling_included": true, "bare_ionisation_energy_eV": 2.53, "bare_electron_affinity_eV": 0.93}, "film": {"formula": "TiSi", "space_group": "Pnma", "lattice_lengths_A": [6.5, 3.627, 4.988], "face": "(210)", "cells_in_the_ending": 1, "outer_planes_before_relaxing": "Ti₂Si₂, Ti₂Si₂ at 0.7 Å, Ti₂Si₂ at 2.5 Å", "on_the_relaxed_bare_face": "each element's outermost atom lies at a depth of 0.0 Å for Si and 0.4 Å for Ti", "note": "The lattice lengths are the unstrained crystal's, and the bare levels the strained film's.", "bare_work_function_eV": 4.48}, "fit": "1 cell of TiSi(210) on 4 of Ca₂ZnN₂(001), with [001] along [1-10], in 50.8 Å² and 120 atoms; the film is strained by +3.5% and +1.0% in the plane and −0.6% along its normal", "values": {"electron_barrier_eV": 0.24, "hole_barrier_eV": 1.35, "work_of_separation_J_per_m2": 1.34, "shortest_distance_across_A": 2.01, "interface_dipole_eV": 3.3}, "standard_errors": {}, "definitions": {"electron_barrier_eV": "The substrate's conduction edge less the Fermi level.", "hole_barrier_eV": "The Fermi level less the substrate's valence edge.", "work_of_separation_J_per_m2": "The energy to part the interface into two relaxed slabs, with the film still strained.", "shortest_distance_across_A": "The shortest distance between an atom of the substrate and one of the film.", "interface_dipole_eV": "How far joining raises the film's levels against the substrate's, from where a common vacuum level puts them."}, "search": ["the learned potential PET-MAD, with D3's dispersion, relaxed 32 placings, and has a work of separation of 1.64 J/m² for this one", "Ca₂ZnN₂ ends, before relaxing and in one cell of its face, in CaN, Zn at 2.0 Å", "TiSi ends, before relaxing and in one cell of its face, in Ti₂Si₂, Ti₂Si₂ at 0.7 Å, Ti₂Si₂ at 2.5 Å"], "other_endings": [], "bonding": "shortest distance across 2.01 Å (Ti–N, the film's atom first); contacts within 1.17 times their covalent radii and 0.7 Å of both atoms' shortest: Ti–N 3.9 per nm² at 2.01 Å, Si–Ca 7.9 per nm² at 2.73–2.93 Å", "structure": {"cell_A": [[3.563, 3.563, 0.0], [-7.127, 7.127, 0.0], [0.0, 0.0, 50.4]], "symbols": "Ca N Zn N Ca Ca N Zn N Ca Ca N Zn N Ca Ca N Zn N Ca Ca N Zn N Ca Ca N Zn N Ca Ca N Zn N Ca Ca N Zn N Ca Ca N Zn N Ca Ca N Zn N Ca Ca N Zn N Ca Ca N Zn N Ca Ca N Zn N Ca Ca N Zn N Ca Ca N Zn N Ca Ca N Zn N Ca Si Si Ti Ti Ti Ti Si Si Si Si Ti Ti Ti Ti Si Si Si Si Ti Ti Ti Ti Si Si Si Si Ti Ti Ti Ti Si Si Si Si Ti Ti Ti Ti Si Si", "substrate_atoms": 80, "positions_from_the_learned_potential_A": [[-3.56, 3.56, 7.48], [-1.78, 5.35, 7.72], [-1.78, 5.35, 9.55], [-1.78, 5.34, 11.37], [0.0, 7.13, 11.57], [-1.78, 5.34, 13.74], [-0.0, 7.13, 13.95], [-3.56, 3.56, 15.78], [-3.56, 3.56, 17.6], [-1.78, 5.34, 17.82], [-3.56, 3.56, 20.0], [-1.78, 5.34, 20.22], [-1.78, 5.34, 22.04], [-1.78, 5.34, 23.87], [-3.56, 3.56, 24.08], [-1.79, 5.33, 26.25], [-0.02, 7.11, 26.64], [-0.12, 7.05, 28.43], [-0.18, 7.03, 30.35], [-1.87, 5.19, 30.26], [-3.56, 7.13, 7.48], [-5.35, 5.35, 7.72], [-5.34, 5.35, 9.55], [-5.34, 5.34, 11.37], [-3.56, 7.13, 11.57], [-5.34, 5.34, 13.74], [-3.56, 7.13, 13.95], [-3.56, 7.13, 15.78], [-3.56, 7.13, 17.6], [-5.34, 5.34, 17.82], [-3.56, 7.13, 20.0], [-1.78, 8.91, 20.22], [-1.78, 8.91, 22.04], [-5.34, 5.34, 23.87], [-3.56, 7.13, 24.08], [-1.79, 8.91, 26.23], [-3.56, 7.13, 26.37], [-3.58, 7.07, 28.18], [-3.61, 7.03, 29.99], [-1.8, 8.92, 30.07], [0.0, 0.0, 7.48], [1.78, 1.78, 7.72], [1.78, 1.78, 9.55], [-5.34, 8.91, 11.37], [-3.56, 10.69, 11.57], [-5.34, 8.91, 13.74], [-3.56, 10.69, 13.95], [0.0, 0.0, 15.78], [-7.13, 7.13, 17.6], [-5.34, 8.91, 17.82], [0.0, 0.0, 20.0], [-5.34, 8.91, 20.22], [-5.34, 8.91, 22.04], [-5.34, 8.91, 23.87], [-7.13, 7.13, 24.08], [-5.33, 8.92, 26.25], [0.01, 0.01, 26.64], [0.08, 0.12, 28.43], [0.11, 0.18, 30.34], [-5.19, 9.0, 30.26], [0.0, 3.56, 7.48], [-1.78, 1.78, 7.72], [-1.78, 1.78, 9.55], [-1.78, 1.78, 11.37], [0.0, 3.56, 11.57], [-1.78, 1.78, 13.74], [-0.0, 3.56, 13.95], [0.0, 3.56, 15.78], [0.0, 3.56, 17.6], [-1.78, 1.78, 17.82], [0.0, 3.56, 20.0], [1.78, 5.34, 20.22], [1.78, 5.34, 22.04], [-1.78, 1.78, 23.87], [0.0, 3.56, 24.08], [-1.78, 1.79, 26.23], [-0.01, 3.56, 26.38], [0.06, 3.58, 28.18], [0.1, 3.61, 30.0], [-1.79, 1.81, 30.07], [1.67, 2.63, 42.92], [-2.62, 5.46, 42.92], [-4.53, 7.2, 42.51], [-0.06, 4.54, 42.51], [-0.44, 1.3, 42.11], [-1.29, 7.57, 42.11], [-3.17, 9.47, 42.24], [-2.33, 3.17, 42.24], [-3.44, 7.85, 40.38], [-0.72, 3.45, 40.38], [-2.6, 5.31, 40.28], [1.82, 2.6, 40.28], [-5.62, 6.53, 39.79], [0.6, 5.63, 39.79], [-1.18, 7.58, 39.61], [-0.45, 1.18, 39.61], [-1.54, 5.87, 38.0], [1.27, 1.55, 38.0], [-0.67, 3.36, 37.85], [-3.36, 7.79, 37.85], [-3.69, 4.56, 37.37], [2.57, 3.7, 37.37], [0.73, 5.61, 37.28], [-5.61, 6.4, 37.28], [0.43, 3.93, 35.58], [-3.93, 6.7, 35.57], [1.28, 1.4, 35.48], [-1.4, 5.85, 35.48], [-1.76, 2.69, 35.11], [-2.68, 8.89, 35.11], [2.67, 3.68, 34.76], [-3.67, 4.46, 34.76], [-4.81, 8.97, 33.13], [-1.84, 4.82, 33.13], [-3.82, 6.56, 33.0], [0.57, 3.82, 32.99], [0.2, 0.35, 32.28], [-0.35, 6.93, 32.28], [-2.34, 8.65, 32.71], [-1.52, 2.34, 32.72]], "relaxed_positions_A": [[-3.56, 3.56, 7.48], [-1.78, 5.35, 7.72], [-1.78, 5.35, 9.55], [-1.78, 5.34, 11.37], [0.0, 7.13, 11.57], [-1.78, 5.34, 13.74], [0.0, 7.13, 13.95], [-3.56, 3.56, 15.78], [-3.56, 3.56, 17.6], [-1.78, 5.34, 17.82], [-3.56, 3.56, 20.0], [-1.78, 5.34, 20.22], [-1.78, 5.34, 22.04], [-1.78, 5.34, 23.87], [-3.56, 3.56, 24.08], [-1.8, 5.34, 26.28], [-0.02, 7.12, 26.69], [-0.11, 7.05, 28.51], [-0.17, 7.05, 30.44], [-1.9, 5.22, 30.39], [-3.56, 7.13, 7.48], [-5.35, 5.35, 7.72], [-5.34, 5.35, 9.55], [-5.34, 5.34, 11.37], [-3.56, 7.13, 11.57], [-5.34, 5.34, 13.74], [-3.56, 7.13, 13.95], [-3.56, 7.13, 15.78], [-3.56, 7.13, 17.6], [-5.34, 5.34, 17.82], [-3.56, 7.13, 20.0], [-1.78, 8.91, 20.22], [-1.78, 8.91, 22.04], [-5.34, 5.34, 23.87], [-3.56, 7.13, 24.08], [-1.79, 8.91, 26.27], [-3.56, 7.13, 26.32], [-3.58, 7.12, 28.13], [-3.62, 7.11, 29.91], [-1.79, 8.94, 30.21], [0.0, 0.0, 7.48], [1.78, 1.78, 7.72], [1.78, 1.78, 9.55], [-5.34, 8.91, 11.37], [-3.56, 10.69, 11.57], [-5.34, 8.91, 13.74], [-3.56, 10.69, 13.95], [0.0, 0.0, 15.78], [-7.13, 7.13, 17.6], [-5.34, 8.91, 17.82], [0.0, 0.0, 20.0], [-5.34, 8.91, 20.22], [-5.34, 8.91, 22.04], [-5.34, 8.91, 23.87], [-7.13, 7.13, 24.08], [-5.33, 8.92, 26.28], [0.01, 0.02, 26.69], [0.07, 0.11, 28.51], [0.08, 0.17, 30.44], [-5.22, 9.02, 30.39], [0.0, 3.56, 7.48], [-1.78, 1.78, 7.72], [-1.78, 1.78, 9.55], [-1.78, 1.78, 11.37], [0.0, 3.56, 11.57], [-1.78, 1.78, 13.74], [0.0, 3.56, 13.95], [0.0, 3.56, 15.78], [0.0, 3.56, 17.6], [-1.78, 1.78, 17.82], [0.0, 3.56, 20.0], [1.78, 5.34, 20.22], [1.78, 5.34, 22.04], [-1.78, 1.78, 23.87], [0.0, 3.56, 24.08], [-1.78, 1.79, 26.27], [-0.01, 3.56, 26.32], [0.01, 3.58, 28.13], [0.01, 3.62, 29.91], [-1.81, 1.8, 30.21], [1.67, 2.62, 43.15], [-2.62, 5.46, 43.15], [-4.53, 7.2, 42.74], [-0.06, 4.54, 42.74], [-0.44, 1.3, 42.34], [-1.29, 7.57, 42.34], [-3.17, 9.47, 42.47], [-2.33, 3.17, 42.47], [-3.44, 7.85, 40.61], [-0.72, 3.45, 40.61], [-2.59, 5.31, 40.52], [1.82, 2.6, 40.52], [-5.62, 6.53, 40.02], [0.6, 5.63, 40.03], [-1.18, 7.58, 39.85], [-0.45, 1.18, 39.85], [-1.54, 5.87, 38.23], [1.27, 1.55, 38.23], [-0.66, 3.36, 38.09], [-3.36, 7.79, 38.09], [-3.69, 4.56, 37.61], [2.57, 3.7, 37.6], [0.74, 5.62, 37.49], [-5.61, 6.38, 37.49], [0.46, 3.9, 35.84], [-3.9, 6.67, 35.84], [1.32, 1.38, 35.68], [-1.38, 5.81, 35.68], [-1.71, 2.64, 35.3], [-2.64, 8.84, 35.29], [2.72, 3.65, 34.98], [-3.64, 4.41, 34.98], [-4.78, 8.96, 33.29], [-1.83, 4.78, 33.29], [-3.82, 6.51, 33.32], [0.61, 3.82, 33.32], [0.2, 0.37, 32.43], [-0.37, 6.93, 32.43], [-2.37, 8.63, 32.85], [-1.5, 2.37, 32.86]], "largest_force_eV_per_A": 0.019}, "notes_on_the_results": {"warnings": ["The slab of Ca₂ZnN₂ carries a field, by which its levels are put 0.29 eV lower at the interface than in its middle. The values are less sure for that."]}, "run_times": ["structure search with the learned potential PET-MAD and D3 (120 atoms): 172 s on 16 vCPUs (AMD EPYC).", "r²SCAN+rVV10 potentials and edges of a bulk crystal in our DFT code (5 atoms): 7 s on 16 vCPUs (Intel Xeon).", "HSE06 band edges of a bulk crystal in our DFT code (5 atoms): 6 s on 16 vCPUs (AMD EPYC).", "r²SCAN+rVV10 relaxation of a slab in our DFT code, 3 runs (40 to 120 atoms): 51 to 622 s each on 16 vCPUs (AMD EPYC).", "r²SCAN+rVV10 single point of a slab in our DFT code, 3 runs (40 to 120 atoms): 27 to 318 s each on 16 vCPUs (AMD EPYC)."]}